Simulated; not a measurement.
{"reaction": "Cu(iPr-amd) + Al(N(CH3)2)3 → Cu(N(CH3)2) + Al(N(CH3)2)2(iPr-amd)", "what": "Exchange of ligands in the gas: iPr-amd on Cu changes places with N(CH3)2 on the Al of Al(N(CH3)2)3.", "abbreviations": {"iPr-amd": "N,N'-diisopropylacetamidinate, C8H17N2"}, "about": "One reaction of two uncharged molecules in the gas. The first is a precursor for atomic layer or chemical vapour deposition, a fragment of one or the product of its earlier exchanges, and the other a co-reactant, etchant, by-product or radical that it may meet. Such reactions run where doses overlap, and are only analogues of those on a surface. The reaction was listed by rule, so the same pair may react faster in another way, and its molecules may never have been made. Each is taken as a monomer, though some, such as BH3 and many of Al's, dimerise. Formulas show which atoms are joined, and no multiple bonds.", "method": {"program": "PySCF 2.15.1, in Gaussian basis sets with density fitting. Elements beyond Kr have scalar-relativistic core potentials, and lighter ones no relativity.", "search": "The learned potential OrbMol-v2 searched each molecule's shapes, conformers and spins. It sought the path from random guesses with the bonds half made, and by drawing the free molecules together, and followed each saddle down on both sides. Isomers of one complex are taken to interconvert freely.", "structures": "The lowest few forms of each molecule and the lowest path's saddles were relaxed in ωB97X-D3(BJ), in def2-TZVP with def2-SVP on C and H. So were that path's intermediates, and the reactants' complex and the deepest one where the potential binds them by over 34 kJ/mol, in one whole spin. That functional also gave the harmonic vibrations (by finite differences), the dipoles, the Mayer bond orders and the Hirshfeld charges, whose free atoms are spherical, spin-restricted Hartree–Fock ones.", "energies": "Single points on those structures in def2-TZVPD, with no counterpoise correction. ωB97M-V is the main method, and each molecule has the spin that is lowest in it. Open shells are unrestricted, and so is a singlet saddle, pair's complex or molecule with a partly filled d shell, where ωB97X-D3(BJ) finds that lower. Those states were tested for stability only in that functional, from which the others start. The d⁰ molecules of Cr, Ru and Os were tested too, unless a doubt says otherwise, but are taken as open shells only where all four functionals prefer that by 8 kJ/mol or more, since exact exchange favours it. Other singlet molecules are restricted and untested. r²SCAN has no exact exchange, and usually puts barriers too low. Spin–orbit coupling is left out, but for the levels of free O, OH and halogen atoms, which are from separate first-order PBE0 runs in our DFT code.", "thermal_terms": "Ideal gases at 1 bar, of rigid rotors with unscaled harmonic vibrations, each in one conformer. The entropy of modes under about 100 cm⁻¹ is damped by Grimme's formula. All the methods share these terms.", "rates": "Transition-state theory from the free reactants over each saddle, with Eckart's tunnelling. That is in series with their meeting, as hard spheres 5 Å across, and with the products' parting, by detailed balance with such a meeting (or for a single product, with its falling apart at kT/h). They're forward rates, in the limit of high pressure, with any complex in a steady state. An error of 10 kJ/mol changes one eightfold at 300 °C. The shared entropies' error can be tenfold too, and isn't in the spread."}, "known_errors": ["Against measurements on small molecules, ωB97M-V missed three of our five marks. Its reaction enthalpies are off by 7 kJ/mol on average (8%) in 27 cases with no transition metal, which passed, and by 20 (24%) in 14 with one, which missed. Its 16 rates of abstraction are off threefold on average, which passed. Its 12 other rates are off twentyfold, and their changes between like cases by 106%, which missed. The worst are its only two of transition metals: Ti(NMe2)4 with NH3 is ten million times too slow, for no known reason, and Fe(CO)4 with H2, which changes spin, 20,000 times too fast. Its 20 activation energies are off by 7 kJ/mol (42%), which missed. In that order CCSD(T), which lacks that Ti case, is off by 6%, 16%, elevenfold, eightfold and 21%. Four more cases have no calculated rate. Nearly all the rates are of silanes and germanes, and none is of Mo, W, Ru, Rh or Ir, nor of an exchange between centres, a silylation, an addition to an oxo or a transfer of O.", "In 47 random cases with a rate, most of them small, a separate search from other random starts gave one over ten times higher in 1 (2%), by 300,000 times, and over ten times lower in 2.", "DFT refines only the potential's lowest saddle for a stage, unless that fails. "], "molecules": {"Cu(iPr-amd)": {"spin": "singlet", "reacting_bonds": ["Cu–N 2.02 Å, order 0.49; summed over that group's 2 donor atoms, 0.97"], "charges_e": ["Cu +0.36"], "dipole_D": 0.46, "symmetry_number": 2}, "Al(N(CH3)2)3": {"spin": "singlet", "reacting_bonds": ["Al–N 1.78 Å, order 1.11"], "charges_e": ["Al +0.58"], "dipole_D": 0.0, "symmetry_number": 6}, "Cu(N(CH3)2)": {"spin": "singlet", "reacting_bonds": ["Cu–N 1.83 Å, order 0.94"], "charges_e": ["Cu +0.36"], "dipole_D": 3.36, "symmetry_number": 1}, "Al(N(CH3)2)2(iPr-amd)": {"spin": "singlet", "reacting_bonds": ["Al–N 1.94 Å, order 0.69; summed over that group's 2 donor atoms, 1.38"], "charges_e": ["Al +0.49"], "dipole_D": 4.06, "symmetry_number": 1}}, "reaction_enthalpy_at_298_K_kJ_mol": {"ωB97M-V": -23.1, "PW6B95-D3(BJ)": -25.2, "PBE0-D3(BJ)": -30.2, "r²SCAN-D4": -35.5, "range": "12.4 kJ/mol, 44% of their mean size", "signs": "agree"}, "of_which_zero_point_kJ_mol": -2.3, "reaction_entropy_at_298_K_J_mol_K": 8.5, "ωB97M-V_reaction_free_energy_at_1_bar_kJ_mol": {"100 °C": -25.8, "200 °C": -26.0, "300 °C": -26.0, "400 °C": -26.0}, "paths": [{"whole_spin": "singlet", "tries": 100, "path": "The lowest found. A lower one may exist.", "stages": [{"no_barrier": "On the potential the free reactants can fall together into an intermediate with both the old and the new bonds with no barrier. ωB97X-D3(BJ) single points at 24 places on that approach, from +7 to -291 kJ/mol over those molecules in their lowest spins, show none over 4 kJ/mol, though one between two of them wouldn't show, and that functional and basis tend to bind more than ωB97M-V does."}, {"no_saddle_in_DFT": "On the potential the free products can fall together into an intermediate with both the old and the new bonds with no barrier. ωB97X-D3(BJ) single points at 22 places on that approach, from +9 to -267 kJ/mol over those molecules in their lowest spins, rise by 6 kJ/mol, so there may be a barrier of up to about that, but a search from their top found no saddle of this reaction."}], "lowest_complexes_found": [{"what": "an intermediate with both the old and the new bonds", "enthalpy_over_the_free_reactants_at_298_K_kJ_mol": {"ωB97M-V": -253.5, "PW6B95-D3(BJ)": -251.5, "PBE0-D3(BJ)": -253.5, "r²SCAN-D4": -261.0, "range": "9.5 kJ/mol, 4% of their mean size", "signs": "agree"}, "entropy_at_298_K_J_mol_K": -225.7, "parting": ["Cu–N 1.99 Å, order 0.48; summed over that group's 2 donor atoms, 0.51", "Al–N 1.90 Å, order 0.71"], "forming": ["Cu–N 2.11 Å, order 0.40", "Al–N 1.94 Å, order 0.78"], "other_bonds_between_the_two": ["Cu–N 2.13 Å, order 0.37"], "charge_on_the_first_reactants_atoms_e": 0.23}, {"what": "the reactants' complex", "enthalpy_over_the_free_reactants_at_298_K_kJ_mol": {"ωB97M-V": -152.2, "PW6B95-D3(BJ)": -153.3, "PBE0-D3(BJ)": -159.2, "r²SCAN-D4": -188.8, "range": "36.6 kJ/mol, 22% of their mean size", "signs": "agree"}, "entropy_at_298_K_J_mol_K": -190.3, "parting": ["Cu–N 1.93 Å, order 0.62; summed over that group's 2 donor atoms, 1.00", "Al–N 1.86 Å, order 0.79"], "forming": ["Cu–N 1.96 Å, order 0.49", "Al–N 3.72 Å, order 0.00"], "other_bonds_between_the_two": ["Cu–Al 2.44 Å, order 0.29"], "charge_on_the_first_reactants_atoms_e": 0.01}]}], "rates": {"no_saddle": "The methods enter only by the reaction's free energy, so their agreement says nothing of the rate's error.", "°C": [100, 200, 300, 400], "log10_rate_constant_cm3_per_molecule_and_s": {"hard spheres": [-9.6, -9.6, -9.5, -9.5]}, "ωB97M-V_log10_chance_per_collision": [0.0, 0.0, 0.0, 0.0], "ωB97M-V_limited_at_300_°C_by": "the reactants' meeting, so this is only a ceiling, and the need to line up can make the real rate far lower"}, "doubts": ["Some of these results are doubtful; see the notes after them."], "notes_on_the_results": {"doubts": ["A stage of the singlet path has no saddle in DFT, and its rate takes that stage to be no bottleneck.", "At 100 °C and 1 bar a complex's free energy in ωB97M-V is 144 kJ/mol under both the free reactants' and the products'. So once collisions have cooled it the pair can be held there, and the products may come far more slowly than this rate, which counts only free reactants."]}, "run_times": ["search over shapes, conformers and spins, with the learned potential OrbMol-v2, 3 runs (28 to 46 atoms): 116 to 321 s each on 16 vCPUs (AMD EPYC).", "ωB97X-D3(BJ) relaxations and vibrations, and single points in four functionals, in PySCF, 2 runs (28 atoms): 1,302 to 2,602 s each on 16 vCPUs (AMD EPYC).", "search over shapes, conformers and spins, with the learned potential OrbMol-v2 (10 atoms): 23 s on 4 vCPUs (AMD EPYC).", "ωB97X-D3(BJ) relaxations and vibrations, and single points in four functionals, in PySCF (10 atoms): 238 s on 8 vCPUs (AMD EPYC).", "ωB97X-D3(BJ) relaxations and vibrations, and single points in four functionals, in PySCF (46 atoms): 7,139 s on 32 vCPUs (AMD EPYC).", "search for a reaction's path, with the learned potential OrbMol-v2 (56 atoms): 3,149 s on 16 vCPUs (Intel Xeon).", "ωB97X-D3(BJ) single points along a path, in PySCF (56 atoms): 6,647 s on 32 vCPUs (AMD EPYC).", "ωB97X-D3(BJ) single points along a path, and a saddle search from its top, in PySCF (56 atoms): 59,550 s on 32 vCPUs (Intel Xeon).", "ωB97X-D3(BJ) relaxation of a complex, its vibrations, and single points in four functionals, in PySCF, 2 runs (56 atoms): 33,818 to 36,345 s each on 32 vCPUs (AMD EPYC)."]}